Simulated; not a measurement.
{"formula": "LaHfTa3O11", "space_group": "C2", "property": "band gap", "method": {"name": "HSE06, without phonons or spin–orbit coupling, but for the values that name the coupling", "program": "dft"}, "notes": ["HSE06's band edges were sought on its k-mesh, at points where the ground state's bands lie at or near their edges, and where its own levels pointed to a narrower gap. So a place that symmetry doesn't fix is usually taken from those bands, and is only rough.", "The change that spin–orbit coupling makes to the gap is from HSE06 made self-consistent with it.", "HSE06's band edges weren't searched for again with the coupling, so its gap with that may really be narrower.", "Coordinates of k are in the reciprocal axes of the conventional cell."], "caution": "The crystal's structure or ground state is in some doubt; see the notes after the results.", "structure": {"cell": {"a": 6.284, "b": 10.859, "c": 12.485, "beta": 90.17}, "sites": [["La", "2a", 0, 0, 0], ["La", "2b", 0, 0.3344, 0.5], ["Hf", "4c", 0.1782, 0.8478, 0.2487], ["Ta", "2a", 0, 0.3342, 0], ["Ta", "2b", 0, 0.9966, 0.5], ["Ta", "4c", 0.1387, 0.1697, 0.2516], ["Ta", "4c", 0.18, 0.4897, 0.2495], ["O", "4c", 0.0008, 0.3354, 0.2909], ["O", "4c", 0.0031, 0.0033, 0.7908], ["O", "4c", 0.091, 0.1979, 0.0951], ["O", "4c", 0.0943, 0.1384, 0.4057], ["O", "4c", 0.123, 0.5479, 0.7495], ["O", "4c", 0.137, 0.7933, 0.7511], ["O", "4c", 0.1526, 0.4535, 0.0952], ["O", "4c", 0.1577, 0.8825, 0.4124], ["O", "4c", 0.2515, 0.6635, 0.2509], ["O", "4c", 0.2415, 0.8549, 0.0862], ["O", "4c", 0.2452, 0.4818, 0.4051]], "relaxed_in": "r²SCAN", "starting_structure": "a guess, made by putting other elements into another crystal's structure, and relaxing or resizing it with learned potentials"}, "values": {"band_gap_eV": 5.0, "gap_type": "indirect", "valence_top_at": "zone-boundary point k = (0, 0, 0.5)", "conduction_bottom_at": "near k = (0.35, 0.96, −0.16)", "least_direct_gap_eV": 5.11, "least_direct_gap_at": "near k = (0.03, 0, −0.35)", "band_gap_with_spin_orbit_eV": 4.86, "least_direct_gap_with_spin_orbit_eV": 5.02}, "ground_state": {"method": "r²SCAN", "program": "dft", "energy_above_hull_meV_per_atom": 0, "band_gap_eV": 3.9, "band_gap_with_spin_orbit_eV": 3.77, "magnetic_order": "none"}, "notes_on_the_results": {"notes": ["The remaining notes are on the crystal's structure and ground state.", "The ground state's band edges weren't searched for again with spin–orbit coupling, so its gap with that may be too wide."], "on_the_method": {"known_error": "In our tests on 35 oxides of early transition metals to which it gave over 4 eV, HSE06's gap was always wider than the measured one, mostly an edge of absorption, by 1.0 eV on average."}}, "run_times": {"this_property": ["HSE06 single point with band energies, 2 runs (32 atoms): 45 s (12 k-points, bands at 3 k-points) and 65 s (18 k-points, bands at 7 k-points) on 16 vCPUs (AMD EPYC).", "HSE06+SOC single point with band energies (32 atoms, 12 k-points, bands at 3 k-points): 5.2 min on 32 vCPUs (AMD EPYC).", "Together these used 3.3 vCPU-hours."]}}